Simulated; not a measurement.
{"subject": "a clean grain boundary", "material": "TiC (rock salt)", "boundary": "Σ83 (119)[1-10] symmetric tilt boundary", "method": "Plane-wave PAW DFT in our DFT code, at 0 K, without vibrations or spin–orbit coupling. The cell is a periodic bicrystal of 104 atoms, with two equivalent boundaries about 13 Å apart. r²SCAN relaxed its atoms (to 0.01 eV/Å, from a shaken start in place of the program's test for saddles) and its third vector, with the other two held at r²SCAN's bulk lattice. The boundary's energy is the bicrystal's excess over the perfect crystal, on the same k-points in the plane. The work of separation is the energy to part one boundary into two faces in the same repeat, so it has no plastic work and no larger reconstruction. The faces are as the cut leaves them, and may keep part of the boundary. r²SCAN relaxed the faces on a coarser mesh, and their energy is on the bicrystal's. The values in PBEsol and RPBE are single points on r²SCAN's structures, scaled evenly to each method's own bulk volume. The bicrystal's mesh has 88 k-points, a Gaussian smearing of 0.15 eV is extrapolated to none, and the smooth cutoff's middle is 450 eV in r²SCAN, 450 eV in PBEsol and 450 eV in RPBE. The search for lower electronic states was on for these energies.", "search": "Potentials only proposed the structures. 2,243 trials, many with annealing, varied the grains' slide and the boundary's number of atoms, in repeats of up to 2 coincidence cells, at the crystal's own composition. Most ran on the learned potential NEP89, and the learned potential PET-MAD ranked the best. The first two searches, which were independent, ended on the same energy. r²SCAN relaxed 4 candidates, and this is the lowest that ended soundly, or the simplest within 0.003 J/m² plus 0.7% of it. The cut is the weakest that the potential found among 94 flat and wavy ones, with the two weakest compared in r²SCAN.", "lab_check": "Our energies of conducting compounds' boundaries have no lab check, as we found no usable measurement.", "our_tests": "These are of samples from all our crystals. Of 62 boundaries searched again, about three times as long and from other seeds, 4 fell by 3 to 5% in energy and no other by over 1%. In 30, grains 1.7 times as thick changed the energy by 1.3% on average (at most 6.5%), and the excess volume by 0.03 Å (10% of its mean). Relaxing 13 again, with no symmetry and the program's own tolerances and test for saddles, left 12 within 0.5%, while one grain of the other transformed. On six, VASP's r²SCAN was within 3% of our DFT code's in the work of separation, and in the energy within 4%, or 0.003 J/m² for a twin of 0.02.", "doubts": ["Its work of separation is an upper bound, as a larger repeat or a further search may find a weaker cut.", "Some of these results are doubtful; see the notes after them."], "geometry": {"relation": "The upper grain is the lower one turned by 180° about the boundary's normal.", "disorientation_deg": 17.9, "lower_grain's_directions": {"x": "[1-10]", "y": "[99-2]"}, "r²SCAN_lattice_constants_A": [4.328, 4.328, 4.328], "in_series": ["symmetric tilt about [1-10], at 17.9° (the tilt angle, which is 0° on (001))"]}, "boundary_energy_J_m2": {"r²SCAN": 2.051, "PBEsol": 2.084, "RPBE": 1.757}, "work_of_separation_J_m2": {"r²SCAN": 2.34, "PBEsol": 2.56, "RPBE": 1.77}, "agreement": "The methods agree on the sign of the boundary's energy, and span 16% of r²SCAN's value. The methods agree on the sign of the work of separation, and span 34% of r²SCAN's value.", "r²SCAN_plain_faces": {"about": "r²SCAN relaxed the perfect crystal's slab, 14 Å thick or more and in its smallest repeat, at the flat cut on this plane that the potential found weakest. Where the grains' planes differ, it's the mean of their two slabs. They weren't rebuilt, and here lie well above the faces that the boundary's own cut leaves. The work to those faces is the work of that cleaving less the boundary's energy.", "work_of_cleaving_the_perfect_crystal_J_m2": 5.11, "work_of_separation_to_those_faces_J_m2": 3.06}, "r²SCAN_form": {"about": "A bond joins unlike atoms within 2.7 Å, so any between like atoms go uncounted. An atom is disturbed if its nearest shells, of twelve or more atoms, lie, as a root mean square, over a tenth of the shortest bond from their places in either grain. A hole's radius is the distance from its middle to the nearest nucleus. Counts are for one boundary.", "excess_volume_A3_per_A2": 0.5, "repeat_in_coincidence_cells": 1, "repeat's_area_A2": 42.7, "the_boundary's_plane_is": "no mirror or glide plane", "disturbed_atoms_per_nm2": 44.5, "net_bonds_missing_per_nm2": 9.4, "bonds_cut_in_separation_per_nm2": 16.4, "shortest_distances_A": {"bicrystal": {"C–C": 1.39, "C–Ti": 1.97, "Ti–Ti": 2.86}, "bulk": {"C–C": 3.06, "C–Ti": 2.16, "Ti–Ti": 3.06}}, "roomiest_hole's_radius_A": {"bicrystal": 2.43, "bulk": 1.87}}, "r²SCAN_sites": {"about": "The 12 most disturbed of the boundary's unlike sites, and then the bulk's.", "columns": ["element", "height_over_the_boundary_A", "in_each_repeat", "bonds", "shortest_bond_A", "mean_bond_A", "voronoi_volume_A3", "bader_charge_e"], "rows": [["C", -0.79, 1, 5, 2.29, 2.39, 12.6, -1.15], ["Ti", 0.73, 1, 5, 2.05, 2.17, 12.2, 1.64], ["C", -1.92, 1, 5, 2.21, 2.25, 9.4, -1.23], ["Ti", -1.76, 1, 5, 2.07, 2.17, 13.4, 1.77], ["Ti", -0.89, 1, 5, 1.97, 2.11, 10.4, 1.57], ["C", 2.18, 1, 5, 2.12, 2.16, 14.2, -1.75], ["Ti", -2.52, 1, 7, 2.05, 2.22, 10.4, 1.66], ["C", -1.37, 1, 5, 2.11, 2.18, 13.4, -1.79], ["C", 1.05, 1, 6, 1.97, 2.12, 9.5, -1.8], ["Ti", 2.62, 1, 5, 2.05, 2.12, 11.9, 1.73], ["Ti", 1.92, 1, 5, 2.13, 2.15, 12.5, 1.8], ["C", -2.82, 1, 6, 1.97, 2.12, 9.5, -1.82], ["Ti", "bulk", null, 6, 2.16, 2.16, 10.1, 1.79], ["C", "bulk", null, 6, 2.16, 2.16, 10.1, -1.79]]}, "r²SCAN_other_forms": [{"repeat_in_coincidence_cells": 1, "boundary_energy_J_m2": 2.116, "excess_volume_A3_per_A2": 0.28}, {"repeat_in_coincidence_cells": 1, "boundary_energy_J_m2": 2.132, "excess_volume_A3_per_A2": 0.23}], "r²SCAN_structure": {"about": "The relaxed bicrystal, in Cartesian Å. One boundary lies at z = 12.85, and the other at about 0.", "cell": [[3.06, 0.0, 0.0], [1.53, 13.939, 0.0], [0.0, 0.0, 25.706]], "atoms": ["Ti 3.06 10.15 0.73", "C 1.53 11.58 1.05", "Ti 3.06 13.20 1.21", "C 3.06 0.76 1.26", "Ti 1.53 2.32 1.35", "C 3.06 3.85 1.50", "Ti 1.53 5.31 1.92", "C 3.06 6.80 2.18", "Ti 1.53 8.20 2.62", "C 3.06 9.72 2.74", "Ti 1.53 11.27 3.07", "C 3.06 12.81 3.25", "Ti 3.06 0.43 3.41", "C 1.53 1.95 3.55", "Ti 3.06 3.43 3.79", "C 1.53 4.94 4.02", "Ti 3.06 6.40 4.40", "C 1.53 7.92 4.65", "Ti 3.06 9.43 4.93", "C 1.53 10.93 5.16", "Ti 3.06 12.46 5.34", "C 3.06 0.05 5.52", "Ti 1.53 1.58 5.70", "C 3.06 3.11 5.91", "Ti 1.53 4.60 6.23", "C 3.06 6.11 6.52", "Ti 1.53 7.60 6.81", "C 3.06 9.10 7.08", "Ti 1.53 10.62 7.29", "C 3.06 12.11 7.48", "Ti 1.53 13.62 7.62", "C 1.53 1.22 7.80", "Ti 3.06 2.74 8.00", "C 1.53 4.28 8.33", "Ti 3.06 5.78 8.67", "C 1.53 7.27 9.03", "Ti 3.06 8.82 9.23", "C 1.53 10.28 9.51", "Ti 3.06 11.78 9.65", "C 1.53 13.29 9.77", "Ti 1.53 0.83 9.84", "C 3.06 2.42 10.04", "Ti 1.53 3.88 10.34", "C 3.06 5.36 10.93", "Ti 1.53 7.04 11.09", "C 3.06 8.43 11.49", "Ti 1.53 9.99 11.76", "C 3.06 11.52 11.91", "Ti 1.53 13.02 11.95", "C 1.53 0.65 11.95", "Ti 3.06 2.00 11.96", "C 3.06 4.54 12.06", "Ti 1.53 3.78 13.58", "C 3.06 2.36 13.90", "Ti 1.53 0.74 14.06", "C 1.53 13.18 14.11", "Ti 3.06 11.62 14.20", "C 1.53 10.09 14.36", "Ti 3.06 8.63 14.77", "C 1.53 7.14 15.03", "Ti 3.06 5.74 15.47", "C 1.53 4.22 15.59", "Ti 3.06 2.66 15.93", "C 1.53 1.13 16.10", "Ti 1.53 13.50 16.27", "C 3.06 11.99 16.40", "Ti 1.53 10.51 16.64", "C 3.06 9.00 16.87", "Ti 1.53 7.54 17.25", "C 3.06 6.01 17.50", "Ti 1.53 4.51 17.79", "C 3.06 3.01 18.01", "Ti 1.53 1.47 18.20", "C 1.53 13.89 18.37", "Ti 3.06 12.36 18.56", "C 1.53 10.83 18.76", "Ti 3.06 9.34 19.08", "C 1.53 7.83 19.37", "Ti 3.06 6.34 19.66", "C 1.53 4.84 19.93", "Ti 3.06 3.32 20.14", "C 1.53 1.83 20.34", "Ti 3.06 0.32 20.47", "C 3.06 12.72 20.65", "Ti 1.53 11.20 20.86", "C 3.06 9.66 21.18", "Ti 1.53 8.16 21.53", "C 3.06 6.67 21.89", "Ti 1.53 5.12 22.08", "C 3.06 3.66 22.36", "Ti 1.53 2.16 22.50", "C 3.06 0.65 22.62", "Ti 3.06 13.10 22.69", "C 1.53 11.52 22.89", "Ti 3.06 10.06 23.19", "C 1.53 8.58 23.79", "Ti 3.06 6.90 23.95", "C 1.53 5.51 24.34", "Ti 3.06 3.95 24.61", "C 1.53 2.42 24.76", "Ti 3.06 0.92 24.80", "C 3.06 13.29 24.81", "Ti 1.53 11.94 24.82", "C 1.53 9.39 24.91"]}, "notes_on_the_results": {"doubts": ["Few or none of the search's random starts led straight to this form, so a lower one may well exist.", "In r²SCAN, PBEsol and RPBE the cleaved cell is spin-polarised."]}, "run_times": ["search for the boundary's low forms, on the learned potential NEP89 (in LAMMPS) and the learned potential PET-MAD, 4 runs: 1,127 to 1,461 s each on 16 vCPUs (AMD EPYC).", "r²SCAN relaxation of the bulk, in our DFT code (2 atoms): 14 s on 16 vCPUs (AMD EPYC).", "r²SCAN relaxation of one form of the boundary, with single points of it and of the perfect crystal, in our DFT code, 3 runs (104 to 108 atoms): 400 to 884 s each on 16 vCPUs (AMD EPYC, Intel Xeon).", "r²SCAN relaxation of one form of the boundary, with single points of it and of the perfect crystal, in our DFT code (216 atoms): 2,124 s on 32 vCPUs (Intel Xeon).", "r²SCAN single points of the bicrystal and the perfect crystal, in our DFT code, 3 runs (104 to 108 atoms): 57 to 81 s each on one H100.", "search for the weakest cut, on the learned potential PET-MAD (104 atoms): 180 s on 16 vCPUs (AMD EPYC).", "r²SCAN relaxation and single point of the cleaved cell, in our DFT code, 3 runs (60 to 104 atoms): 74 to 143 s each on one H100.", "PBEsol relaxation of the bulk, in our DFT code (2 atoms): 14 s on 16 vCPUs (AMD EPYC).", "PBEsol single points of the bicrystal and the perfect crystal, in our DFT code (104 atoms): 31 s on one H100.", "PBEsol single point of the cleaved cell, in our DFT code (104 atoms): 47 s on one H100.", "RPBE relaxation of the bulk, in our DFT code (2 atoms): 12 s on 16 vCPUs (AMD EPYC).", "RPBE single points of the bicrystal and the perfect crystal, in our DFT code (104 atoms): 31 s on one H100.", "RPBE single point of the cleaved cell, in our DFT code (104 atoms): 44 s on one H100.", "search for the perfect crystal's weakest flat cut, on the learned potential PET-MAD (60 atoms): 27 s on 8 vCPUs (AMD EPYC)."]}